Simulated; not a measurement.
{"material": "Pm-3m BaZrO₃(110) on Pnma LaYO₃(100)", "family": "junctions of semiconductors and insulators", "design": {"substrate": "LaYO3", "film": "BaZrO3", "fit": 1}, "method": "One abrupt interface between two stoichiometric slabs in vacuum, at 0 K, with the film strained to the substrate. Indices are on the axes of each space group's standard setting. Each crystal was relaxed beforehand in r²SCAN+rVV10 in VASP. The learned potential PET-MAD ranked its faces and endings, and with D3 chose the arrangement, and but for magnetic metals and some other magnets set the film's thinning and inner displacements and each slab's far face, which DFT holds as they are. r²SCAN+rVV10 in our DFT code (PAW, 480 eV, dipole correction) relaxed up to 6 Å on each side of the interface, and the same atoms of each slab alone, for up to three pairs of endings. The values are those of the pair with the highest work of separation less the cost of its two cuts, which is the potential's less what the bare slabs gain in DFT. Band edges are those of the unstrained bulk crystals in HSE06, plus any spin–orbit shift from r²SCAN in VASP, lined up by the atoms' potentials in each slab's middle, and followed to the interface along any field there.", "check_against_measurements": {"summary": "The valence offsets were compared with published measurements on 103 pairs, whatever face was measured, and the conduction offsets on 40, many of them derived from measured gaps. They were 0.91 and 0.93 eV off (root mean square). Half of the valence offsets were within 0.38 eV, but 19 missed by over 1 eV, and the worst by 3.9 eV. Sorted afterwards, those with a face that is said to be made neutral by a partly filled plane, or with a warning of a field, did no better than predicting no change, and those with a gap of over 6 eV were about 1.2 eV off. The work and the dipole are unchecked. About a fifth of the library was added after this comparison: most of its magnets, ordered alloys and semimetals, every crystal of over 24 atoms, and those with Pr, Nd or a noble gas.", "properties": {"valence offset": {"bar": "missed, with a mean error in a change of 0.92 eV, against a bar of 0.35 and 1.76 for predicting no change", "least_change_taken_as_resolved": "0.95 eV"}, "conduction offset": {"bar": "missed, with a mean error in a change of 0.70 eV, against a bar of 0.35 and 1.42 for predicting no change", "least_change_taken_as_resolved": "0.95 eV"}}}, "warnings": ["Nothing tests how far the two crystals would react in time, or whether this interface could be grown. Other faces, endings or oxygen contents can give very different values."], "caution": "Some of these results are doubtful; see the notes after them.", "substrate": {"formula": "LaYO3", "space_group": "Pnma", "lattice_lengths_A": [6.075, 8.487, 5.868], "face": "(100)", "cells_in_the_ending": 1, "outer_planes_before_relaxing": "O₂, LaO at 0.8 Å, Y₂ at 1.2 Å, LaO at 1.5 Å", "on_the_relaxed_bare_face": "each element's outermost atom lies at a depth of 0.0 Å for O, 0.6 Å for La and 0.8 Å for Y", "hse06_gap_eV": 6.36, "r2scan_rvv10_gap_without_spin_orbit_coupling_eV": 4.99, "spin_orbit_coupling_included": true, "bare_ionisation_energy_eV": 6.52, "bare_electron_affinity_eV": 0.17}, "film": {"formula": "BaZrO3", "space_group": "Pm-3m", "lattice_lengths_A": [4.195, 4.195, 4.195], "face": "(110)", "cells_in_the_ending": 1, "outer_planes_before_relaxing": "O, BaZrO at 1.5 Å, O₂ at 3.0 Å (the cut goes through a plane of O₂, and leaves it partly filled, with O)", "on_the_relaxed_bare_face": "each element's outermost atom lies at a depth of 0.0 Å for O, 1.0 Å for Ba and 1.1 Å for Zr", "note": "The lattice lengths are the unstrained crystal's, and the bare levels the strained film's.", "hse06_gap_eV": 4.68, "r2scan_rvv10_gap_without_spin_orbit_coupling_eV": 3.74, "spin_orbit_coupling_included": true, "bare_ionisation_energy_eV": 7.02, "bare_electron_affinity_eV": 2.34}, "fit": "2 cells of BaZrO₃(110) on 1 of LaYO₃(100), with [1-10] along [001], in 49.8 Å² and 130 atoms; the film is strained by +1.2% and −1.1% in the plane and +0.2% along its normal", "values": {"valence_offset_eV": -0.07, "conduction_offset_eV": -1.75, "work_of_separation_J_per_m2": 2.73, "shortest_distance_across_A": 2.11, "interface_dipole_eV": 0.42, "alignment": "between types I and II, as the two valence edges are nearly level"}, "standard_errors": {}, "definitions": {"valence_offset_eV": "The film's valence edge less the substrate's.", "conduction_offset_eV": "The film's conduction edge less the substrate's.", "work_of_separation_J_per_m2": "The energy to part the interface into two relaxed slabs, with the film still strained.", "shortest_distance_across_A": "The shortest distance between an atom of the substrate and one of the film.", "interface_dipole_eV": "How far joining raises the film's levels against the substrate's, from where a common vacuum level puts them."}, "search": ["the learned potential PET-MAD, with D3's dispersion, relaxed 32 placings, and has a work of separation of 2.76 J/m² for this one", "LaYO₃ ends, before relaxing and in one cell of its face, in O₂, LaO at 0.8 Å, Y₂ at 1.2 Å, LaO at 1.5 Å", "BaZrO₃ ends, before relaxing and in one cell of its face, in O, BaZrO at 1.5 Å, O₂ at 3.0 Å (the cut goes through a plane of O₂, and leaves it partly filled, with O)"], "other_endings": [], "bonding": "shortest distance across 2.11 Å (Zr–O, the film's atom first); contacts within 1.17 times their covalent radii and 0.7 Å of both atoms' shortest: Zr–O 4.0 per nm² at 2.11 Å, O–Y 4.0 per nm² at 2.22 Å, O–La 6.0 per nm² at 2.64 Å, Ba–O 2.0 per nm² at 2.85 Å", "structure": {"cell_A": [[5.868, 0.0, 0.0], [0.0, 8.487, 0.0], [0.0, 0.0, 51.2]], "symbols": "O O O La Y Y La O O O O O O La Y Y La O O O O O O La Y Y La O O O O O O La Y Y La O O O O O O La Y Y La O O O O O O La Y Y La O O O O Ba Zr O O O Ba Zr O O O Ba Zr O O O Ba Zr O O O Ba Zr O O O Ba Zr O O O Ba Zr O O O Ba Zr O O O Ba Zr O O O Ba Zr O O O Ba Zr O O O Ba Zr O O O Ba Zr O O O Ba Zr O O", "substrate_atoms": 60, "positions_from_the_learned_potential_A": [[5.12, 4.11, 6.69], [5.12, 0.13, 6.69], [2.28, 2.12, 7.16], [5.82, 6.36, 7.34], [3.1, 0.1, 7.55], [3.1, 4.14, 7.55], [0.06, 2.12, 7.65], [3.57, 6.36, 7.76], [1.27, 4.88, 8.72], [1.27, 7.86, 8.71], [4.01, 3.69, 9.42], [4.01, 0.55, 9.42], [0.77, 2.12, 10.1], [2.8, 6.37, 10.19], [0.03, 0.01, 10.51], [0.03, 4.23, 10.51], [3.02, 2.12, 10.87], [5.15, 6.37, 10.81], [1.81, 4.83, 11.71], [1.81, 7.9, 11.71], [4.74, 3.66, 12.39], [4.74, 0.59, 12.39], [2.17, 2.12, 13.21], [0.09, 6.37, 13.27], [2.93, 0.0, 13.57], [2.93, 4.24, 13.57], [5.77, 2.12, 13.87], [3.7, 6.37, 13.93], [1.13, 4.83, 14.75], [1.13, 7.9, 14.75], [4.06, 3.66, 15.43], [4.06, 0.59, 15.43], [0.76, 2.12, 16.24], [2.84, 6.37, 16.3], [0.0, 0.0, 16.61], [0.0, 4.24, 16.61], [3.03, 2.12, 16.91], [5.1, 6.37, 16.97], [1.81, 4.83, 17.79], [1.81, 7.9, 17.79], [4.74, 3.66, 18.47], [4.74, 0.59, 18.47], [2.17, 2.12, 19.28], [0.1, 6.37, 19.37], [2.94, 8.48, 19.64], [2.94, 4.25, 19.64], [5.74, 2.12, 19.96], [3.71, 6.37, 20.07], [1.18, 4.88, 20.87], [1.17, 7.87, 20.85], [4.11, 3.6, 21.42], [4.11, 0.65, 21.42], [0.73, 2.12, 22.39], [2.85, 6.36, 22.46], [5.84, 8.46, 22.64], [5.84, 4.27, 22.64], [3.03, 2.12, 22.94], [5.09, 6.37, 22.9], [1.79, 4.63, 23.94], [1.78, 8.09, 23.94], [4.75, 8.48, 44.51], [0.05, 6.37, 43.52], [3.16, 8.49, 43.44], [2.8, 6.36, 43.55], [1.31, 8.48, 42.14], [4.21, 8.48, 41.78], [2.96, 6.36, 40.47], [0.05, 8.49, 40.52], [0.01, 6.36, 40.52], [4.42, 8.48, 39.02], [1.48, 8.48, 39.02], [0.02, 6.36, 37.53], [2.95, 8.48, 37.53], [2.95, 6.36, 37.53], [1.48, 8.48, 36.04], [4.42, 8.48, 36.04], [2.95, 6.36, 34.56], [0.02, 8.48, 34.56], [0.02, 6.36, 34.56], [4.42, 8.48, 33.07], [1.48, 8.48, 33.07], [0.02, 6.36, 31.58], [2.95, 8.48, 31.58], [2.95, 6.36, 31.58], [1.48, 8.48, 30.1], [4.42, 8.48, 30.1], [2.95, 6.36, 28.62], [0.01, 8.48, 28.62], [5.83, 6.36, 28.62], [4.35, 0.11, 27.2], [1.41, 8.38, 27.05], [0.06, 6.36, 25.64], [2.97, 8.46, 25.62], [3.22, 6.36, 25.72], [4.48, 0.46, 24.33], [4.75, 4.24, 44.51], [0.05, 2.12, 43.52], [3.16, 4.24, 43.44], [2.8, 2.12, 43.55], [1.31, 4.24, 42.14], [4.21, 4.24, 41.78], [2.96, 2.12, 40.47], [0.05, 4.24, 40.52], [0.01, 2.12, 40.52], [4.42, 4.24, 39.02], [1.48, 4.24, 39.02], [0.02, 2.12, 37.53], [2.95, 4.24, 37.53], [2.95, 2.12, 37.53], [1.48, 4.24, 36.04], [4.42, 4.24, 36.04], [2.95, 2.12, 34.56], [0.02, 4.24, 34.56], [0.02, 2.12, 34.56], [4.42, 4.24, 33.07], [1.48, 4.24, 33.07], [0.02, 2.12, 31.58], [2.95, 4.24, 31.58], [2.95, 2.12, 31.58], [1.48, 4.24, 30.1], [4.42, 4.24, 30.1], [2.95, 2.12, 28.64], [0.01, 4.25, 28.62], [0.09, 2.12, 28.63], [4.35, 4.12, 27.2], [1.41, 4.35, 27.05], [5.86, 2.12, 25.82], [2.98, 4.27, 25.63], [2.62, 2.12, 25.56], [4.49, 3.79, 24.33]], "relaxed_positions_A": [[5.12, 4.11, 6.69], [5.12, 0.13, 6.69], [2.28, 2.12, 7.16], [5.82, 6.36, 7.34], [3.1, 0.1, 7.55], [3.1, 4.14, 7.55], [0.06, 2.12, 7.65], [3.57, 6.36, 7.76], [1.27, 4.88, 8.72], [1.27, 7.86, 8.71], [4.01, 3.69, 9.42], [4.01, 0.55, 9.42], [0.77, 2.12, 10.1], [2.8, 6.37, 10.19], [0.03, 0.01, 10.51], [0.03, 4.23, 10.51], [3.02, 2.12, 10.87], [5.15, 6.37, 10.81], [1.81, 4.83, 11.71], [1.81, 7.9, 11.71], [4.74, 3.66, 12.39], [4.74, 0.59, 12.39], [2.17, 2.12, 13.21], [0.09, 6.37, 13.27], [2.93, 0.0, 13.57], [2.93, 4.24, 13.57], [5.77, 2.12, 13.87], [3.7, 6.37, 13.93], [1.13, 4.83, 14.75], [1.13, 7.9, 14.75], [4.06, 3.66, 15.43], [4.06, 0.59, 15.43], [0.76, 2.12, 16.24], [2.84, 6.37, 16.3], [0.0, 0.0, 16.61], [0.0, 4.24, 16.61], [3.03, 2.12, 16.91], [5.1, 6.37, 16.97], [1.81, 4.83, 17.79], [1.81, 7.9, 17.79], [4.74, 3.66, 18.47], [4.74, 0.59, 18.47], [2.16, 2.12, 19.3], [0.09, 6.37, 19.37], [2.93, 8.48, 19.64], [2.93, 4.25, 19.64], [5.75, 2.12, 19.96], [3.7, 6.37, 20.06], [1.17, 4.85, 20.85], [1.16, 7.89, 20.85], [4.1, 3.62, 21.44], [4.1, 0.62, 21.44], [0.72, 2.12, 22.41], [2.86, 6.36, 22.45], [5.85, 8.46, 22.65], [5.85, 4.27, 22.65], [3.03, 2.12, 22.95], [5.11, 6.36, 22.9], [1.8, 4.64, 23.93], [1.8, 8.09, 23.93], [4.75, 8.49, 44.52], [0.05, 6.37, 43.53], [3.16, 8.49, 43.45], [2.8, 6.37, 43.56], [1.31, 8.49, 42.15], [4.21, 8.48, 41.79], [2.96, 6.37, 40.47], [0.05, 8.49, 40.53], [0.01, 6.37, 40.52], [4.42, 8.49, 39.03], [1.48, 8.49, 39.03], [0.02, 6.36, 37.54], [2.95, 8.49, 37.54], [2.95, 6.36, 37.54], [1.48, 8.49, 36.05], [4.42, 8.49, 36.05], [2.95, 6.36, 34.57], [0.02, 8.49, 34.57], [0.02, 6.36, 34.57], [4.42, 8.49, 33.08], [1.48, 8.49, 33.08], [0.02, 6.36, 31.59], [2.95, 8.49, 31.59], [2.95, 6.36, 31.59], [1.48, 8.49, 30.11], [4.42, 8.49, 30.11], [2.96, 6.36, 28.61], [0.01, 8.48, 28.62], [5.82, 6.36, 28.63], [4.34, 0.12, 27.22], [1.41, 8.39, 27.06], [0.06, 6.36, 25.63], [2.98, 8.46, 25.63], [3.21, 6.36, 25.75], [4.5, 0.45, 24.35], [4.75, 4.24, 44.52], [0.05, 2.12, 43.53], [3.16, 4.24, 43.45], [2.8, 2.12, 43.56], [1.31, 4.24, 42.15], [4.21, 4.24, 41.79], [2.96, 2.12, 40.47], [0.05, 4.25, 40.53], [0.01, 2.12, 40.52], [4.42, 4.24, 39.03], [1.48, 4.24, 39.03], [0.02, 2.12, 37.54], [2.95, 4.24, 37.54], [2.95, 2.12, 37.54], [1.48, 4.24, 36.05], [4.42, 4.24, 36.05], [2.95, 2.12, 34.57], [0.02, 4.24, 34.57], [0.02, 2.12, 34.57], [4.42, 4.24, 33.08], [1.48, 4.24, 33.08], [0.02, 2.12, 31.59], [2.95, 4.24, 31.59], [2.95, 2.12, 31.59], [1.48, 4.24, 30.11], [4.42, 4.24, 30.11], [2.95, 2.12, 28.64], [0.01, 4.25, 28.62], [0.09, 2.12, 28.65], [4.34, 4.12, 27.22], [1.41, 4.34, 27.06], [5.86, 2.12, 25.83], [2.98, 4.27, 25.63], [2.62, 2.12, 25.56], [4.5, 3.8, 24.36]], "largest_force_eV_per_A": 0.011}, "notes_on_the_results": {"warnings": ["BaZrO₃'s bare levels, and so the dipole, are those of its partly filled plane, and may be far from a real surface's. So may the line-up, where the crystals hardly bond."]}, "run_times": ["structure search with the learned potential PET-MAD and D3 (130 atoms): 301 s on 16 vCPUs (AMD EPYC).", "r²SCAN+rVV10 potentials and edges of a bulk crystal in our DFT code, 2 runs (5 to 20 atoms): 5 to 8 s each on 16 vCPUs (AMD EPYC).", "HSE06 band edges of a bulk crystal in our DFT code (20 atoms): 29 s on 60 vCPUs (AMD EPYC).", "HSE06 band edges of a bulk crystal in our DFT code (5 atoms): 5 s on 16 vCPUs (AMD EPYC).", "r²SCAN+rVV10 relaxation of a slab in our DFT code, 3 runs (60 to 130 atoms): 34 to 339 s each on 16 vCPUs (AMD EPYC).", "r²SCAN+rVV10 single point of a slab in our DFT code, 3 runs (60 to 130 atoms): 37 to 181 s each on 16 vCPUs (AMD EPYC, Intel Xeon)."]}